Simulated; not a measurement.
{"material": "Fd-3m Bi₂Ir₂O₇(111) on P-6m2 GaSe(0001)", "family": "metals on semiconductors and insulators", "design": {"substrate": "GaSe", "film": "Bi2Ir2O7", "fit": 1}, "method": "One abrupt interface between two stoichiometric slabs in vacuum, at 0 K, with the film strained to the substrate. Indices are on the axes of each space group's standard setting. Each crystal was relaxed beforehand in r²SCAN+rVV10 in VASP. The learned potential PET-MAD ranked its faces and endings, and with D3 chose the arrangement, and but for magnetic metals and some other magnets set the film's thinning and inner displacements and each slab's far face, which DFT holds as they are. r²SCAN+rVV10 in our DFT code (PAW, 480 eV, dipole correction) relaxed up to 6 Å on each side of the interface, and the same atoms of each slab alone, for up to three pairs of endings. The values are those of the pair with the highest work of separation less the cost of its two cuts, which is the potential's less what the bare slabs gain in DFT. Band edges are those of the unstrained bulk crystals in HSE06, plus any spin–orbit shift from r²SCAN in VASP, lined up by the atoms' potentials in each slab's middle, and followed to the interface along any field there.", "check_against_measurements": {"summary": "The barriers were compared with published measurements on 249 pairs, whatever face was measured and with a pair's two barriers related by its measured gap, and were 0.45 eV off for electrons and 0.53 for holes (root mean square), with the largest misses on wide gaps. Their differences between two substrates under one metal beat predicting none, though for electrons only narrowly without the gaps of over 5 eV, but those between two metals on one substrate didn't: they were 0.44 eV off against 0.38, though 70% of those measured at 0.2 eV or more had the right sign. The works were compared with those of 62 pairs, mostly from liquid drops on ceramics or glass and then raised by 28% (the median by which the solid metals' calculated surface energies exceed their liquids' measured surface tensions), and were 0.76 J/m² too high on average, most of all on nitrides, SiC and diamond, and their differences were worse than predicting none (1.04 against 0.54 J/m²). The dipole is unchecked. Where two metals' barriers were calculated to differ by 0.65 eV or more, the measured difference was typically a third of that, so a ranking of metals is the calculation's, and may not hold in real contacts. The 25 electron barriers that were calculated at 0.6 eV or less, with 1.5 eV or more for holes, were 0.5 eV too low on average. About a fifth of the library was added after this comparison: most of its magnets, ordered alloys and semimetals, every crystal of over 24 atoms, and those with Pr, Nd or a noble gas. Eleven electron barriers with those metals, seven of them Cr's, were then 0.77 eV off, or 0.43 without Cr on BN, which was 2.2 eV too low. Three more were stopped unfinished.", "properties": {"electron barrier": {"bar": "missed, with an error in a change of substrate of 0.63 eV, against a bar of 0.40 and 1.31 for predicting no change", "least_change_taken_as_resolved": "0.65 eV"}, "hole barrier": {"bar": "missed, with an error in a change of substrate of 0.80 eV, against a bar of 0.40 and 1.71 for predicting no change", "least_change_taken_as_resolved": "0.8 eV"}}, "failed": {"a barrier's change between two metals on one substrate": "an error of 0.44 eV, against a bar of 0.40 and 0.38 for predicting no change", "work of separation": "an error in a change of 1.04 J/m², against a bar of 0.45 and 0.54 for predicting no change"}}, "known_limit": "Against measurements of liquid metals on crystals with a gap, this method's works of separation did worse than predicting no change. They are those of ideal, clean faces, and can be many times the measured ones, above all on diamond, SiC and nitrides.", "warnings": ["Nothing tests how far the two crystals would react in time, or whether this interface could be grown. Other faces, endings or oxygen contents can give very different values."], "caution": "Some of these results are doubtful; see the notes after them.", "substrate": {"formula": "GaSe", "space_group": "P-6m2", "lattice_lengths_A": [3.76, 3.76, 16.028], "face": "(0001)", "cells_in_the_ending": 1, "outer_planes_before_relaxing": "Se, Ga at 1.2 Å", "on_the_relaxed_bare_face": "each element's outermost atom lies at a depth of 0.0 Å for Se and 1.2 Å for Ga", "hse06_gap_eV": 1.78, "r2scan_rvv10_gap_without_spin_orbit_coupling_eV": 1.39, "spin_orbit_coupling_included": true, "bare_ionisation_energy_eV": 5.41, "bare_electron_affinity_eV": 3.63}, "film": {"formula": "Bi2Ir2O7", "space_group": "Fd-3m", "lattice_lengths_A": [10.308, 10.308, 10.308], "face": "(111)", "cells_in_the_ending": 1, "outer_planes_before_relaxing": "O₃, BiIr₃ at 0.5 Å, O₃ at 1.0 Å, O₄ at 2.5 Å", "on_the_relaxed_bare_face": "each element's outermost atom lies at a depth of 0.0 Å for O, 0.1 Å for Bi and 0.4 Å for Ir", "note": "The lattice lengths are the unstrained crystal's, and the bare levels the strained film's.", "bare_work_function_eV": 3.91}, "fit": "1 cell of Bi₂Ir₂O₇(111) on 4 of GaSe(0001), with [1-10] along [11-20], in 49.0 Å² and 108 atoms; the film is strained by +3.2% and +3.2% in the plane and −2.4% along its normal", "values": {"electron_barrier_eV": 0.24, "hole_barrier_eV": 1.54, "work_of_separation_J_per_m2": 0.79, "shortest_distance_across_A": 2.51, "interface_dipole_eV": 0.03}, "standard_errors": {"electron_barrier_eV": 0.2, "hole_barrier_eV": 0.2, "interface_dipole_eV": 0.2}, "definitions": {"electron_barrier_eV": "The substrate's conduction edge less the Fermi level.", "hole_barrier_eV": "The Fermi level less the substrate's valence edge.", "work_of_separation_J_per_m2": "The energy to part the interface into two relaxed slabs, with the film still strained.", "shortest_distance_across_A": "The shortest distance between an atom of the substrate and one of the film.", "interface_dipole_eV": "How far joining raises the film's levels against the substrate's, from where a common vacuum level puts them.", "standard_errors": "Rough allowances for tied endings, a field in a slab, charge in r²SCAN's bands or a semimetal's gap on the k-mesh. They aren't statistical, and leave out the method's own error."}, "search": ["the learned potential PET-MAD, with D3's dispersion, relaxed 64 placings of 4 pairs of endings, and has a work of separation of 0.93 J/m² for this one", "GaSe ends, before relaxing and in one cell of its face, in Se, Ga at 1.2 Å", "Bi₂Ir₂O₇ ends, before relaxing and in one cell of its face, in O₃, BiIr₃ at 0.5 Å, O₃ at 1.0 Å, O₄ at 2.5 Å"], "other_endings": ["in the same DFT with GaSe ending in another arrangement of the same planes, which ranks 0.00 J/m² behind: electron barrier 0.22 eV, hole barrier 1.56 eV, dipole +0.03 eV and work of separation 0.79 J/m², with a bare ionisation energy of 5.43 eV for GaSe and Ir–Se nearest across (its joined cell's furthest atom, of Se, moved 0.41 Å; less sure, for charge in r²SCAN's own bands)", "in the same DFT with GaSe ending in another arrangement of the same planes and Bi₂Ir₂O₇ ending in O₄, Bi₃Ir at 1.0 Å, O₄ at 1.9 Å, which ranks 0.37 J/m² behind: electron barrier 1.35 eV, hole barrier 0.43 eV, dipole +0.73 eV and work of separation 0.42 J/m², with a bare ionisation energy of 5.43 eV for GaSe, a bare work function of 5.73 eV for Bi₂Ir₂O₇ and O–Se nearest across (its joined cell's furthest atom, of Bi, moved 0.37 Å)", "another pair of endings ties with the first, in this ranking or in the potential's alone, so its values could have come first"], "bonding": "shortest distance across 2.51 Å (Ir–Se, the film's atom first); contacts within 1.17 times their covalent radii and 0.7 Å of both atoms' shortest: Ir–Se 6.1 per nm² at 2.51 Å, Bi–Se 2.0 per nm² at 2.96 Å", "structure": {"cell_A": [[7.52, 0.0, 0.0], [-3.76, 6.512, 0.0], [0.0, 0.0, 56.0]], "symbols": "Se Ga Ga Se Se Ga Ga Se Se Ga Ga Se Se Ga Ga Se Se Ga Ga Se Se Ga Ga Se Se Ga Ga Se Se Ga Ga Se Se Ga Ga Se Se Ga Ga Se Se Ga Ga Se Se Ga Ga Se Se Ga Ga Se Se Ga Ga Se Se Ga Ga Se Se Ga Ga Se O O O O Bi Bi Bi Ir O O O O O O O Bi Ir Ir Ir O O O O O O O Bi Bi Bi Ir O O O O O O O Bi Ir Ir Ir O O O", "substrate_atoms": 64, "positions_from_the_learned_potential_A": [[-0.0, 0.0, 7.46], [-0.0, 2.17, 8.63], [0.0, 2.17, 11.07], [0.0, 0.0, 12.23], [1.88, 1.09, 15.5], [0.0, 0.0, 16.65], [0.0, 0.0, 19.09], [1.88, 1.09, 20.24], [0.0, 0.0, 23.51], [0.0, 2.17, 24.67], [0.0, 2.17, 27.1], [0.0, 0.0, 28.26], [1.88, 1.09, 31.52], [3.73, 6.5, 32.65], [3.68, 6.45, 35.07], [1.89, 1.07, 35.9], [-1.88, 3.26, 7.46], [-1.88, 5.43, 8.63], [-1.88, 5.43, 11.07], [-1.88, 3.26, 12.23], [0.0, 4.34, 15.5], [-1.88, 3.26, 16.65], [-1.88, 3.26, 19.09], [0.0, 4.34, 20.24], [-1.88, 3.26, 23.51], [-1.88, 5.43, 24.67], [-1.88, 5.43, 27.1], [-1.88, 3.26, 28.26], [0.0, 4.34, 31.52], [5.64, 3.25, 32.73], [-1.87, 3.24, 35.25], [0.04, 4.35, 36.35], [3.76, 0.0, 7.46], [3.76, 2.17, 8.63], [3.76, 2.17, 11.07], [3.76, -0.0, 12.23], [5.64, 1.09, 15.5], [3.76, -0.0, 16.65], [3.76, -0.0, 19.09], [5.64, 1.09, 20.24], [3.76, -0.0, 23.51], [3.76, 2.17, 24.67], [3.76, 2.17, 27.1], [3.76, -0.0, 28.26], [5.64, 1.09, 31.52], [0.03, 6.5, 32.65], [0.1, 6.45, 35.08], [5.65, 1.03, 36.37], [1.88, 3.26, 7.46], [1.88, 5.43, 8.63], [1.88, 5.43, 11.07], [1.88, 3.26, 12.23], [3.76, 4.34, 15.5], [1.88, 3.26, 16.65], [1.88, 3.26, 19.09], [3.76, 4.34, 20.24], [1.88, 3.26, 23.51], [1.88, 5.43, 24.67], [1.88, 5.43, 27.1], [1.88, 3.26, 28.26], [3.76, 4.34, 31.52], [1.88, 3.29, 32.65], [1.89, 3.34, 35.07], [3.74, 4.35, 36.36], [0.47, 0.17, 48.53], [3.39, 0.31, 48.53], [1.8, 2.76, 48.54], [-1.87, 3.25, 48.23], [0.14, 4.0, 47.64], [5.29, 1.14, 47.64], [4.0, 4.62, 47.63], [1.89, 1.08, 47.63], [1.89, 5.42, 46.94], [3.42, 1.91, 46.58], [0.41, 2.0, 46.57], [-1.93, 5.86, 46.58], [4.13, 4.15, 45.15], [-0.32, 4.13, 45.15], [5.64, 1.48, 45.15], [1.89, 5.43, 44.76], [3.77, 2.18, 44.66], [-1.86, 5.42, 44.66], [0.01, 2.16, 44.66], [3.44, 0.2, 44.21], [0.36, 0.19, 44.2], [1.88, 2.86, 44.21], [4.11, 2.4, 42.72], [-0.35, 2.35, 42.72], [-1.83, 5.01, 42.72], [1.89, 5.43, 42.38], [7.49, 0.03, 41.73], [1.95, 3.26, 41.79], [-0.01, 6.44, 41.74], [-1.87, 3.25, 41.76], [1.9, 1.09, 40.98], [-0.3, 4.16, 40.82], [4.09, 4.16, 40.82], [5.65, 1.44, 40.82], [0.33, 6.32, 39.27], [3.44, 6.31, 39.28], [1.89, 3.61, 39.24], [1.92, 1.19, 38.85], [-0.04, 4.31, 38.88], [5.65, 1.11, 38.89], [3.82, 4.32, 38.89], [-0.31, 2.35, 38.6], [4.09, 2.35, 38.6], [-1.87, 5.03, 38.59]], "relaxed_positions_A": [[-0.0, 0.0, 7.46], [-0.0, 2.17, 8.63], [0.0, 2.17, 11.07], [0.0, 0.0, 12.23], [1.88, 1.09, 15.5], [0.0, 0.0, 16.65], [0.0, 0.0, 19.09], [1.88, 1.09, 20.24], [0.0, 0.0, 23.51], [0.0, 2.17, 24.67], [0.0, 2.17, 27.1], [0.0, 0.0, 28.26], [1.88, 1.09, 31.52], [3.73, 6.5, 32.65], [3.66, 6.44, 35.07], [1.89, 1.08, 35.85], [-1.88, 3.26, 7.46], [-1.88, 5.43, 8.63], [-1.88, 5.43, 11.07], [-1.88, 3.26, 12.23], [0.0, 4.34, 15.5], [-1.88, 3.26, 16.65], [-1.88, 3.26, 19.09], [0.0, 4.34, 20.24], [-1.88, 3.26, 23.51], [-1.88, 5.43, 24.67], [-1.88, 5.43, 27.1], [-1.88, 3.26, 28.26], [0.0, 4.34, 31.52], [5.64, 3.26, 32.75], [-1.87, 3.25, 35.27], [0.05, 4.36, 36.38], [3.76, 0.0, 7.46], [3.76, 2.17, 8.63], [3.76, 2.17, 11.07], [3.76, 0.0, 12.23], [5.64, 1.09, 15.5], [3.76, 0.0, 16.65], [3.76, 0.0, 19.09], [5.64, 1.09, 20.24], [3.76, 0.0, 23.51], [3.76, 2.17, 24.67], [3.76, 2.17, 27.1], [3.76, 0.0, 28.26], [5.64, 1.09, 31.52], [0.03, 6.5, 32.65], [0.12, 6.44, 35.07], [5.65, 1.03, 36.38], [1.88, 3.26, 7.46], [1.88, 5.43, 8.63], [1.88, 5.43, 11.07], [1.88, 3.26, 12.23], [3.76, 4.34, 15.5], [1.88, 3.26, 16.65], [1.88, 3.26, 19.09], [3.76, 4.34, 20.24], [1.88, 3.26, 23.51], [1.88, 5.43, 24.67], [1.88, 5.43, 27.1], [1.88, 3.26, 28.26], [3.76, 4.34, 31.52], [1.88, 3.29, 32.65], [1.89, 3.38, 35.07], [3.72, 4.36, 36.38], [0.46, 0.17, 48.48], [3.38, 0.31, 48.48], [1.79, 2.76, 48.49], [-1.87, 3.25, 48.18], [0.13, 4.0, 47.59], [5.28, 1.14, 47.59], [3.99, 4.62, 47.58], [1.88, 1.08, 47.58], [1.88, 5.42, 46.89], [3.41, 1.91, 46.53], [0.41, 2.0, 46.53], [-1.93, 5.86, 46.53], [4.12, 4.15, 45.1], [-0.33, 4.13, 45.1], [5.63, 1.48, 45.1], [1.88, 5.43, 44.71], [3.76, 2.18, 44.61], [-1.87, 5.42, 44.61], [0.0, 2.16, 44.61], [3.43, 0.2, 44.16], [0.36, 0.19, 44.15], [1.87, 2.86, 44.16], [4.1, 2.4, 42.67], [-0.37, 2.34, 42.67], [-1.83, 5.02, 42.67], [1.89, 5.42, 42.32], [7.48, 0.06, 41.71], [1.96, 3.27, 41.71], [-0.02, 6.44, 41.72], [-1.87, 3.25, 41.72], [1.89, 1.08, 40.95], [-0.3, 4.16, 40.81], [4.08, 4.16, 40.81], [5.65, 1.44, 40.81], [0.33, 6.32, 39.28], [3.44, 6.32, 39.28], [1.89, 3.64, 39.29], [1.9, 1.07, 38.82], [-0.02, 4.31, 38.89], [5.65, 1.13, 38.89], [3.81, 4.32, 38.89], [-0.3, 2.35, 38.6], [4.09, 2.35, 38.6], [-1.87, 5.06, 38.6]], "largest_force_eV_per_A": 0.073}, "notes_on_the_results": {"warnings": ["The Fermi level has reached r²SCAN's own conduction band, whose carriers hold it back, so the barriers are less sure. The edges are read just behind the relaxed atoms."]}, "run_times": ["structure search with the learned potential PET-MAD and D3 (108 atoms): 488 s on 16 vCPUs (AMD EPYC).", "r²SCAN+rVV10 potentials and edges of a bulk crystal in our DFT code (8 atoms): 5 s on 16 vCPUs (AMD EPYC).", "HSE06 band edges of a bulk crystal in our DFT code (8 atoms): 9 s on 16 vCPUs (AMD EPYC).", "r²SCAN+rVV10 relaxation of a slab in our DFT code, 7 runs (44 to 108 atoms): 75 to 1,213 s each on 16 vCPUs (AMD EPYC, Intel Xeon).", "r²SCAN+rVV10 single point of a slab in our DFT code, 3 runs (108 atoms): 238 to 292 s each on 60 vCPUs (AMD EPYC, Intel Xeon).", "r²SCAN+rVV10 single point of a slab in our DFT code, 4 runs (44 to 64 atoms): 53 to 195 s each on 16 vCPUs (AMD EPYC, Intel Xeon)."]}